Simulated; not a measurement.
{"formula": "FrYS4", "space_group": "P4/nbm", "property": "effective masses", "method": {"name": "r²SCAN+rVV10 without spin–orbit coupling or phonons, as the bare bands' conductivity masses, averaged over each edge's carriers at 300 K", "program": "The DFT code and BoltzTraP2 26.3.1", "known_error": "In our tests against HSE06 with spin–orbit coupling, r²SCAN's mean masses were 8% off for the electrons of 12 semiconductors and 13% off for the holes of nine, which were mostly too light."}, "notes": ["A carrier's mass is the harmonic mean over directions.", "The distance to the next band is the least at one k-point, among the states within 0.1 eV of the edge.", "Values are capped at 50 mₑ. A heavier mass is only rough, and the interpolation's noise can make it far too light.", "Coordinates of k are in the reciprocal axes of the conventional cell.", "The remaining notes are on the crystal's structure and ground state.", "Nearly all the compounds of Fr from which the hull is built are copies of like elements' compounds, so a missing competing phase is likelier than usual.", "The gap in r²SCAN+rVV10 is typically 20 to 30% too narrow, by our tests."], "caution": "Some of these results are doubtful; see the notes after them.", "values": {"electron_mass_mₑ": 0.6, "electron_masses_by_direction_mₑ": {"in the ab plane": 0.44, "along c": 2.3}, "electron_density_of_states_mass_mₑ": 2.2, "effective_density_of_conduction_states_at_300_K_per_cm3": 8.4e+19, "conduction_bottom_at": "near k = (0.29, 0.29, 0)", "distance_to_the_next_conduction_band_eV": 0.36, "hole_mass_mₑ": 0.51, "hole_masses_by_direction_mₑ": {"in the ab plane": 0.34, "along c": "over 50"}, "hole_density_of_states_mass_mₑ": 1.3, "effective_density_of_valence_states_at_300_K_per_cm3": 3.8e+19, "valence_top_at": "Γ", "distance_to_the_next_valence_band_eV": 0.76}, "structure": {"origin_choice": 2, "cell": {"a": 5.953, "c": 8.735}, "sites": [["Fr", "2a", 0.25, 0.25, 0], ["Y", "2b", 0.25, 0.25, 0.5], ["S", "8m", 0.125, 0.875, 0.3158]], "relaxed_in": "r²SCAN+rVV10", "starting_structure": "a guess, made by putting other elements into another crystal's structure, with its cell estimated from like compounds, by learned potentials and a fit to DFT's volumes"}, "ground_state": {"method": "r²SCAN+rVV10", "program": "dft", "energy_above_hull_meV_per_atom": 0, "magnetic_order": "none"}, "notes_on_the_results": {"notes": ["Holes, whose edge lies at Γ: 0.34 mₑ in the ab plane and 930 along c, with a harmonic mean of 0.51. Their density-of-states mass, with all bands and valleys, is 1.31 mₑ. At the edge's own wavevector, the next band lies 0.87 eV lower. Among the states within 0.1 eV of the edge, that vertical distance falls to about 0.76 eV.", "HSE06 puts the conduction bottom at Γ, so the electrons' masses may differ from these."]}, "run_times": {"this_property": ["r²SCAN+rVV10 single point with band energies, 2 runs (12 atoms, 36 k-points): 21 s (bands at 30 k-points) and 25 s (bands at 1 k-point) on 4 vCPUs (Intel Xeon).", "r²SCAN+rVV10 single point with band energies, 5 runs (12 atoms, 36 k-points): from 19 s (bands at 251 k-points) to 42 s (bands at 320 k-points) on 16 vCPUs (Intel Xeon), summing to 2.2 min.", "BoltzTraP2, band interpolation and Boltzmann transport (12 atoms, 3 bands, 706 irreducible k-points): 33 s on 4 vCPUs (Intel Xeon).", "Together these used 41 vCPU-minutes."]}}